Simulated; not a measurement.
{"series": "Adsorption of HfCl4 on metals with adsorbed O, beyond DFT", "what_changes": "the metal, with its usual cover of O", "about": "These values are gathered from the members' own records, and the series may have further members that aren't given here. A pair of members is compared in the methods that have both. The methods disagree on it if two put it in opposite orders, each by more than any stated margin, and it's otherwise too close to tell if one is within that margin. Signs are counted likewise. A percentage is null where the mean size is within the margin. Agreement between methods doesn't show that they're right.", "quantities": [{"quantity": "adsorption energy, in eV", "methods_and_checks": ["Plane-wave PAW DFT, with one adsorbate in a periodic slab's cell. A learned potential proposed the poses, r²SCAN+rVV10 relaxed the best, and the other functionals took its lowest structure, which they relaxed again on metals and left as it was elsewhere, so another form may be lower in them. Each value is for the lowest structure found in which the adsorbate stays whole, counted from the clean slab and the free adsorbate, and is negative for binding. A member that reacted in every start, or in effect in its lowest structure, is missing. Reactions weren't searched for and no barrier was calculated, so a member with no remark on a lower product may be only metastable too. Members can also differ in their cell, as each one's coverage shows, and unlike surfaces in their slab's thickness and in how fully they're ended. The methods beyond DFT are single points on r²SCAN+rVV10's structures. The RPA takes the whole slab and PBEsol's orbitals, and rSE adds renormalised single excitations. A CCSD(T)-corrected value is RPA+rSE's on the slab, or failing that r²SCAN+rVV10's, plus CCSD(T)'s difference from it on a capped cluster."], "members": [{"member": "Mo(110), with half a layer of O in threefold hollows (2×1)", "note": "0.9 per nm²; Hf bonded to the surface's O at 2.16 Å; the search also met a lower product of a reaction, at -2.80 eV in r²SCAN+rVV10; in r²SCAN+rVV10 its class is unchecked against measurements; in RPA its class is unchecked against measurements", "RPA": -2.3, "r²SCAN+rVV10": -2.45, "rev-vdW-DF2": -2.06, "vdW-DF2": -1.59}, {"member": "Ru(0001), with a quarter layer of O in hcp hollows (2×2)", "note": "1.0 per nm²; Hf bonded to the surface's O at 2.01 Å; in r²SCAN+rVV10 its class is unchecked against measurements; in RPA its class is unchecked against measurements", "RPA": -2.41, "r²SCAN+rVV10": -2.81, "rev-vdW-DF2": -2.34, "vdW-DF2": -1.65}, {"member": "W(110), with half a layer of O in threefold hollows (2×1)", "note": "0.9 per nm²; Hf bonded to the surface's O at 2.08 Å, with 1 Hf–Cl bond much stretched; the search also met a lower product of a reaction, at -2.46 eV in r²SCAN+rVV10; in r²SCAN+rVV10 its class is unchecked against measurements; its own record has a doubt; in RPA its class is unchecked against measurements", "RPA": -1.99, "r²SCAN+rVV10": -2.18, "rev-vdW-DF2": -1.79, "vdW-DF2": -1.0}], "agreement": {"margin": 0.05, "all methods": {"on_each_member's_sign": {"agree": 3, "disagree": 0}, "on_each_pair's_order": {"agree": 3, "disagree": 0}}, "r²SCAN+rVV10 against RPA": {"on_each_member's_sign": {"agree": 3, "disagree": 0}, "on_each_pair's_order": {"agree": 3, "disagree": 0}, "mean_difference": -0.247, "mean_absolute_difference_as_percent_of_the_mean_size": 11.0, "mean_absolute_difference_in_changes_between_members_as_percent_of_their_mean_size": 59.5}, "rev-vdW-DF2 against RPA": {"on_each_member's_sign": {"agree": 3, "disagree": 0}, "on_each_pair's_order": {"agree": 3, "disagree": 0}, "mean_difference": 0.17, "mean_absolute_difference_as_percent_of_the_mean_size": 7.6, "mean_absolute_difference_in_changes_between_members_as_percent_of_their_mean_size": 40.5}, "vdW-DF2 against RPA": {"on_each_member's_sign": {"agree": 3, "disagree": 0}, "on_each_pair's_order": {"agree": 3, "disagree": 0}, "mean_difference": 0.82, "mean_absolute_difference_as_percent_of_the_mean_size": 36.7, "mean_absolute_difference_in_changes_between_members_as_percent_of_their_mean_size": 66.7}}}]}